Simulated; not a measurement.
{"property": "wetting of a surface by a metal: the energies of its first pseudomorphic layers", "metal": "Ir", "substrate": "monolayer MoS₂", "series": ["Whole layers on monolayer MoS₂, by the metal", "Whole layers of Ir, by the substrate"], "slab": "It's one free-standing layer. Its cell has 3 atoms.", "method": "Plane-wave PAW DFT, with a dipole correction, a 15×15 k-mesh and 0.15 eV of Gaussian smearing, from which the energies are extrapolated to none. r²SCAN+rVV10 (cutoff 570 eV) chose the structures. PBEsol (420 eV) and rev-vdW-DF2 (420 eV) relaxed those again wherever they give a value, with no wider search. Each of these has its own lattice constant. In the DFT code each final energy had a search for lower electronic states with collinear spins, which doesn't try every magnetic order. There is no spin–orbit, zero-point or thermal term, and no vibrations were calculated. The free atom is in each method's lowest state, which needn't be the real atom's.", "search": "Each layer has one atom in the face's smallest cell. It was relaxed from several symmetric places on each of the lowest stacks so far. Each method then relaxed the best again from a shifted start with no symmetry, while the other places may be saddles. Structures in which the metal tears the sheet weren't searched for, and can lie lower. The face's smallest cell allows nothing with a longer period, such as a slightly denser or looser layer, a dislocation, a ripple, or an alloy or antiferromagnetic order within a layer, any of which could lie lower. The clean face is unreconstructed too, which favours wetting where the real one reconstructs.", "definitions": "A layer's energy is the best stack's with it less the best without it, for each atom, over the unstrained bulk metal. If the first is negative, a whole layer is lower than large islands on this bare surface, so the metal wets it in equilibrium. If it's positive, this pseudomorphic layer alone doesn't wet.", "known_errors": "This method missed our own mark against measurements. In r²SCAN+rVV10 the first layer's sign gave the observed growth in 29 of 35 pairs, and wrongly said 'wets' in 1 and 'does not wet' in 5, while guessing that metals alone are wetted gets 29. Most of the latter misses are cobalt's. Real growth needn't be in equilibrium, and no nitride or carbide was among those pairs. On twelve of their own faces, metals' layers, which should be zero, were within 0.04 eV of it (about 1% of their cohesive energies). The smallest cell can hold a layer that isn't stable. ", "layers'_energies_over_the_bulk_metal_eV": {"layer 1": {"r²SCAN+rVV10": 2.99, "PBEsol": 2.9, "rev-vdW-DF2": 2.8}, "layer 2": {"r²SCAN+rVV10": 0.79, "PBEsol": 0.76, "rev-vdW-DF2": 0.71}, "layer 3": {"r²SCAN+rVV10": 0.7, "PBEsol": 0.71, "rev-vdW-DF2": 0.65}}, "agreement_on_the_sign": {"layer 1": "all 3 methods agree", "layer 2": "all 3 methods agree", "layer 3": "all 3 methods agree"}, "first_layer's_change_of_the_surface_energy_J_per_m2": {"r²SCAN+rVV10": 5.49, "PBEsol": 5.44, "rev-vdW-DF2": 5.16}, "first_layer's_binding_against_free_atoms_eV": {"r²SCAN+rVV10": 4.59, "PBEsol": 5.48, "rev-vdW-DF2": 4.91}, "free_atom's_unpaired_electrons": {"r²SCAN+rVV10": 3.0, "PBEsol": 3.0, "rev-vdW-DF2": 3.0}, "bulk_metal_cohesive_energy_eV": {"r²SCAN+rVV10": 7.58, "PBEsol": 8.38, "rev-vdW-DF2": 7.71}, "in_r²SCAN+rVV10": {"surface_cell_ang": [[3.172, 0.0], [1.586, 2.747]], "bulk_metal": "fcc, with a = 3.834 Å", "principal_strains_of_the_layers_percent": {"against its own fcc (111)": [17.0, 17.0]}, "clean_slab": {"highest_filled_and_lowest_empty_level_on_the_mesh_from_the_vacuum_eV": [-6.16, -4.39]}, "with 1 layer": {"neighbours_beneath_from_the_first_layer_up": ["1 S at 2.12 Å, and straight above S at a depth of 2.12 Å"], "top_layer's_other_places_over_this_one_eV": {"3 S at 2.24 Å, and straight above Mo at a depth of 2.88 Å": 0.04, "3 S at 2.42 Å": 0.56}, "bader_charges_from_the_first_layer_up_e": [-0.02], "Hirshfeld_moments_from_the_first_layer_up_muB": [0.37], "top_layer's_d_band_centre_within_-10_to_8_eV_of_the_Fermi_level_eV": -1.56, "work_function_eV": 4.48, "atoms_ang": ["S 1.586 0.916 2.061", "Mo 0.000 0.000 3.614", "S 1.586 0.916 5.169", "Ir 1.586 0.916 7.293"]}, "with 2 layers": {"neighbours_beneath_from_the_first_layer_up": ["1 S at 2.30 Å, and straight above S at a depth of 2.30 Å", "3 Ir at 2.56 Å"], "bader_charges_from_the_first_layer_up_e": [0.12, -0.05], "Hirshfeld_moments_from_the_first_layer_up_muB": [0.74, 1.01], "top_layer's_d_band_centre_within_-10_to_8_eV_of_the_Fermi_level_eV": -1.9, "work_function_eV": 5.08, "atoms_ang": ["S 1.586 0.916 2.009", "Mo 0.000 0.000 3.559", "S 1.586 0.916 5.136", "Ir 1.586 0.916 7.431", "Ir 3.172 1.832 9.216"]}, "with 3 layers": {"neighbours_beneath_from_the_first_layer_up": ["1 S at 2.27 Å, and straight above S at a depth of 2.27 Å", "3 Ir at 2.62 Å", "3 Ir at 2.57 Å, and straight above Ir at a depth of 3.68 Å"], "bader_charges_from_the_first_layer_up_e": [0.02, 0.14, -0.09], "Hirshfeld_moments_from_the_first_layer_up_muB": [0.51, 0.92, 1.07], "top_layer's_d_band_centre_within_-10_to_8_eV_of_the_Fermi_level_eV": -1.88, "work_function_eV": 4.97, "atoms_ang": ["S 1.586 0.916 2.011", "Mo 0.000 0.000 3.562", "S 1.586 0.916 5.136", "Ir 1.586 0.916 7.411", "Ir 3.172 1.832 9.278", "Ir 6.345 3.663 11.088"]}}, "run_times": ["r²SCAN+rVV10 scan of a sheet's lattice constant in the DFT code (3 atoms): 13 s on 8 vCPUs (AMD EPYC).", "r²SCAN+rVV10 relaxation of a clean slab (3 atoms): 16 s on 16 vCPUs (AMD EPYC).", "r²SCAN+rVV10 relaxation of whole layers, with the search for lower states, in the DFT code, 35 runs (4 to 6 atoms): 34 to 948 s each on 8 vCPUs (AMD EPYC, Intel Xeon).", "r²SCAN+rVV10 relaxation of whole layers from a shifted start, with no symmetry, in the DFT code, 3 runs (4 to 6 atoms): 38 to 50 s each on 8 vCPUs (AMD EPYC).", "PBEsol scan of a sheet's lattice constant in the DFT code (3 atoms): 12 s on 8 vCPUs (AMD EPYC).", "PBEsol relaxation of a clean slab (3 atoms): 4 s on 16 vCPUs (AMD EPYC).", "PBEsol relaxation of whole layers, with the search for lower states, in the DFT code, 3 runs (4 to 6 atoms): 17 to 48 s each on 8 vCPUs (AMD EPYC).", "PBEsol relaxation of whole layers from a shifted start, with no symmetry, in the DFT code, 3 runs (4 to 6 atoms): 17 to 35 s each on 8 vCPUs (AMD EPYC).", "rev-vdW-DF2 scan of a sheet's lattice constant in the DFT code (3 atoms): 16 s on 8 vCPUs (AMD EPYC).", "rev-vdW-DF2 relaxation of a clean slab (3 atoms): 4 s on 16 vCPUs (AMD EPYC).", "rev-vdW-DF2 relaxation of whole layers, with the search for lower states, in the DFT code, 3 runs (4 to 6 atoms): 21 to 49 s each on 8 vCPUs (AMD EPYC).", "rev-vdW-DF2 relaxation of whole layers from a shifted start, with no symmetry, in the DFT code, 3 runs (4 to 6 atoms): 20 to 41 s each on 8 vCPUs (AMD EPYC).", "r²SCAN+rVV10 single point of a clean slab, with the search for lower states, in the DFT code (3 atoms): 21 s on 16 vCPUs (AMD EPYC).", "r²SCAN+rVV10 states of a free atom in the DFT code (1 atoms): 242 s on 8 vCPUs (AMD EPYC).", "r²SCAN+rVV10 relaxation of a bulk metal in the DFT code (1 atoms): 12 s on 8 vCPUs (AMD EPYC).", "PBEsol single point of a clean slab, with the search for lower states, in the DFT code (3 atoms): 12 s on 16 vCPUs (AMD EPYC).", "PBEsol states of a free atom in the DFT code (1 atoms): 30 s on 8 vCPUs (AMD EPYC).", "PBEsol relaxation of a bulk metal in the DFT code (1 atoms): 8 s on 8 vCPUs (AMD EPYC).", "rev-vdW-DF2 single point of a clean slab, with the search for lower states, in the DFT code (3 atoms): 10 s on 16 vCPUs (AMD EPYC).", "rev-vdW-DF2 states of a free atom in the DFT code (1 atoms): 164 s on 8 vCPUs (AMD EPYC).", "rev-vdW-DF2 relaxation of a bulk metal in the DFT code (1 atoms): 7 s on 8 vCPUs (AMD EPYC)."]}